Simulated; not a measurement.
{"property": "nucleation of a metal on a surface: a small cluster, flat against heaped", "metal": "In", "atoms": 2, "substrate": "monolayer MoSe₂", "series": ["In clusters on monolayer MoSe₂, by the number of atoms", "Clusters of 2 atoms on monolayer MoSe₂, by the metal", "Clusters of 2 In atoms, by the substrate"], "slab": "It's one free-standing layer. Its cell has 48 atoms.", "method": "Plane-wave PAW DFT in our DFT code, with a dipole correction, a 2×2 k-mesh and 0.03 eV of Gaussian smearing, from which the energies are extrapolated to none. r²SCAN+rVV10 (cutoff 450 eV) chose the structures. PBEsol (420 eV) and rev-vdW-DF2 (420 eV) relaxed those again wherever they give a value, with no wider search. Each of these has its own lattice constant. HSE06+D3(BJ) (420 eV) gives single points on r²SCAN+rVV10's structures. In our DFT code each final energy had a search for lower electronic states with collinear spins, which doesn't try every magnetic order. There is no spin–orbit, zero-point or thermal term, and no vibrations were calculated. The free atom is in each method's lowest state, which needn't be the real atom's.", "search": "The learned potentials PET-MAD-S v1.6.0 and PET-OMat-S v1.0.0 (with D3) and a third one relaxed 350 random, grown and altered starts, and any that split or came within 4.3 Å of its periodic image was dropped. r²SCAN+rVV10 at 450 eV on a 1×1 k-mesh shifted off Γ began to relax 4 of their low structures, and went on with 4, of which 2 had the full settings. A potential also chose some of the relaxations' steps, but every structure here ends on DFT's own forces (at most 0.06 eV/Å, or 0.08 in the other relaxed methods).", "definitions": "A cluster is heaped if an atom sits on top of others, or stands over 1.2 Å above one and clearly further from the slab, so an upright one counts. Any other is called flat, and can be tilted, puckered or even three-dimensional. Either may be a saddle. One under which a bond of the slab has parted counts apart, as reacted. Reactions, alloying and defects weren't searched for. But for their difference, the energies are of the lower of flat and heaped, and a positive binding is a gain.", "known_errors": "This method missed our own marks against measurements. In r²SCAN+rVV10, dimers' binding on metals had a median error of 47% (0.09 eV; always guessing the measured median gives 34%), too strong in 6 of 14, with the right sign in 10 of 11 changes over 0.1 eV. Lone atoms' binding, nearly all on metals, had a median error of 26% (0.53 eV; always guessing the measured median gives 15%), too strong in 21 of 26, with the right sign in 48 of 62 changes over 0.1 eV. Whether the flat cluster of six is the lower gave the observed wetting in 50 of 59 pairs, and wrongly said 'wets' in 9 and 'does not wet' in 0, while guessing that metals alone are wetted gets 50. No nitride, silica or passivated face was among these. A search of twice the effort from another seed, on 25 random pairs of this sort, ended over 0.1 eV lower for 8 of 129 structures and as much higher for 1 (by at most 1.2 eV, or 11% of that one's binding against free atoms). It found 6 forms that the first hadn't, and missed 3. With a denser mesh (and a metal one layer thicker) or a wider sheet, the binding per atom of 12 clusters of four against free atoms moved by at most 0.09 eV (2%). Heaped less flat moved by at most 0.11 eV (10% of its mean size), but for one case whose new search missed the lowest heap, by 2.0 eV.", "doubts": ["Some of these results are doubtful; see the notes after them."], "energies_eV": {"binding per atom, against lone adatoms": {"r²SCAN+rVV10": 0.15, "PBEsol": 0.18, "rev-vdW-DF2": 0.16, "HSE06+D3(BJ)": 0.03}, "binding of the last atom, against a lone adatom": {"r²SCAN+rVV10": 0.31, "PBEsol": 0.37, "rev-vdW-DF2": 0.31, "HSE06+D3(BJ)": 0.06}, "binding per atom, against free atoms": {"r²SCAN+rVV10": 1.37, "PBEsol": 1.39, "rev-vdW-DF2": 1.32, "HSE06+D3(BJ)": 1.55}}, "agreement_on_the_sign": {"binding per atom, against lone adatoms": "too close to tell, as a value is within 0.04 eV of zero"}, "forms_not_found": {"heaped": "The potentials' search gave no heaped structure, so DFT tried none."}, "structures_in_r²SCAN+rVV10": {"surface_cell_ang": [[13.22, 0.0], [6.61, 11.44]], "flat": {"shape": "a line", "raised_atoms": 0, "distances_between_neighbours_ang": [3.17], "each_atom's_nearest_in_the_slab_ang": ["Se 2.92, Se 3.24", "Se 2.86"], "heights_over_the_clean_slab's_highest_atom_but_H_ang": [2.55, 2.58], "largest_move_of_a_slab_atom_but_H_ang": 0.06, "bader_charge_e": 0.68, "atoms'_Hirshfeld_moments_muB": [0.5, 0.5], "moment_of_the_cell_muB": 2.0, "highest_filled_and_lowest_empty_level_on_the_mesh_from_the_vacuum_eV": [-3.68, -3.45], "binding_within_the_cluster_lifted_off_and_frozen_eV": 1.39, "binding_of_that_frozen_cluster_to_the_slab_eV": 1.35, "distance_to_its_periodic_image_ang": 10.0, "atoms_from_its_middle_ang": ["In -0.72 -1.41 -0.01", "In 0.72 1.41 0.01"], "nearest_slab_atoms_ang": ["Se -0.38 1.92 -2.58", "Se -2.03 -0.94 -2.58", "Se 1.29 -0.96 -2.51"]}}, "states_in_HSE06+D3(BJ)": {"flat": {"moment_of_the_cell_muB": 2.0, "highest_filled_and_lowest_empty_level_on_the_mesh_from_the_vacuum_eV": [-3.66, -3.2]}, "clean slab": {"band_edges_from_the_vacuum_on_a_3x3_mesh_through_Gamma_eV": [-5.72, -3.81]}}, "lone_adatom": {"binding_against_the_free_atom_eV": {"r²SCAN+rVV10": 1.22, "PBEsol": 1.21, "rev-vdW-DF2": 1.17, "HSE06+D3(BJ)": 1.52}, "in_r²SCAN+rVV10": {"each_atom's_nearest_in_the_slab_ang": ["Se 2.94, Se 2.94, Se 3.04"], "heights_over_the_clean_slab's_highest_atom_but_H_ang": [2.25], "largest_move_of_a_slab_atom_but_H_ang": 0.12, "bader_charge_e": 0.63, "atoms'_Hirshfeld_moments_muB": [0.1], "moment_of_the_cell_muB": 1.0, "highest_filled_and_lowest_empty_level_on_the_mesh_from_the_vacuum_eV": [-3.66, -3.4]}}, "free_atom's_unpaired_electrons": {"r²SCAN+rVV10": 1.0, "PBEsol": 1.0, "rev-vdW-DF2": 1.0, "HSE06+D3(BJ)": 1.0, "r²SCAN+rVV10 in VASP": 1.0}, "clean_slab_in_r²SCAN+rVV10": {"band_edges_from_the_vacuum_on_a_3x3_mesh_through_Gamma_eV": [-5.58, -4.01]}, "notes_on_the_results": {"doubts": ["The program questioned the state or energy of the lone adatom in HSE06+D3(BJ) (dispersion_reference_change) and the flat cluster in HSE06+D3(BJ) (dispersion_reference_change)."]}, "run_times": ["relaxations with a learned potential, and not DFT, 5 runs (49 to 50 atoms): 1 to 11 s each on one shared H100.", "search for a cluster's structures on the learned potential PET-MAD-S v1.6.0, 2 runs (49 to 50 atoms): 42 to 211 s each on 8 vCPUs (AMD EPYC, Intel Xeon).", "search for a cluster's structures on the learned potential PET-OMat-S v1.0.0, 2 runs (49 to 50 atoms): 61 to 108 s each on 8 vCPUs (AMD EPYC, Intel Xeon).", "r²SCAN+rVV10 points of a first look at a cluster, in our DFT code, 3 runs (49 to 50 atoms): 11 to 13 s each on one H100.", "r²SCAN+rVV10 points of a first look at a cluster (first steps chosen on PET-MAD-S v1.6.0, corrected to them), in our DFT code, 4 runs (49 to 50 atoms): 19 to 28 s each on one H100.", "r²SCAN+rVV10 points of a first look at a cluster (first steps chosen on PET-OMat-S v1.0.0, corrected to them), in our DFT code, 4 runs (49 to 50 atoms): 16 to 20 s each on one H100.", "r²SCAN+rVV10 points that relax a cluster, in our DFT code, 2 runs (49 to 50 atoms): 11 to 24 s each on one H100.", "r²SCAN+rVV10 points that relax a cluster (first steps chosen on PET-MAD-S v1.6.0, corrected to them), in our DFT code, 3 runs (49 to 50 atoms): 25 to 31 s each on one H100.", "r²SCAN+rVV10 points that relax a cluster (first steps chosen on PET-OMat-S v1.0.0, corrected to them), in our DFT code, 2 runs (49 to 50 atoms): 27 to 30 s each on one H100.", "r²SCAN+rVV10 points that relax a cluster, with the search for lower states (first steps chosen on PET-MAD-S v1.6.0, corrected to them), in our DFT code, 3 runs (49 to 50 atoms): 32 to 43 s each on one H100.", "r²SCAN+rVV10 points that relax a cluster, with the search for lower states, in our DFT code (50 atoms): 47 s on one H100.", "PBEsol points that relax a cluster, with the search for lower states (first steps chosen on PET-MAD-S v1.6.0, corrected to them), in our DFT code, 2 runs (49 to 50 atoms): 30 to 39 s each on one H100.", "rev-vdW-DF2 points that relax a cluster, with the search for lower states (first steps chosen on PET-MAD-S v1.6.0, corrected to them), in our DFT code, 2 runs (49 to 50 atoms): 36 to 37 s each on one H100.", "HSE06+D3(BJ) single point of a cluster on its slab, with the search for lower states, in our DFT code, 2 runs (49 to 50 atoms): 72 to 121 s each on one H100.", "r²SCAN+rVV10 single points of a cluster lifted off its slab, with the search for lower states, in our DFT code (2 atoms): 20 s on one H100.", "r²SCAN+rVV10 scan of a sheet's lattice constant in our DFT code (3 atoms): 17 s on 8 vCPUs (AMD EPYC).", "r²SCAN+rVV10 relaxation of a clean slab in our DFT code (48 atoms): 261 s on 16 vCPUs (AMD EPYC).", "test of whether clusters break a slab's bonds, on the learned potential PET-MAD-S v1.6.0 (52 atoms): 73 s on 4 vCPUs (Intel Xeon).", "test of whether clusters break a slab's bonds, on the learned potential PET-OMat-S v1.0.0 (52 atoms): 57 s on 4 vCPUs (Intel Xeon).", "PBEsol scan of a sheet's lattice constant in our DFT code (3 atoms): 14 s on 8 vCPUs (AMD EPYC).", "PBEsol relaxation of a clean slab in our DFT code, 2 runs (48 atoms): 10 to 59 s each on 16 vCPUs (AMD EPYC).", "rev-vdW-DF2 scan of a sheet's lattice constant in our DFT code (3 atoms): 22 s on 8 vCPUs (AMD EPYC).", "rev-vdW-DF2 relaxation of a clean slab in our DFT code, 2 runs (48 atoms): 15 to 73 s each on 16 vCPUs (AMD EPYC).", "r²SCAN+rVV10 single point of a clean slab, with the search for lower states, in our DFT code (48 atoms): 196 s on 16 vCPUs (AMD EPYC).", "r²SCAN+rVV10 states of a free atom in our DFT code (1 atoms): 169 s on 8 vCPUs (AMD EPYC).", "r²SCAN+rVV10 single point of a clean slab, for its band edges, in our DFT code (48 atoms): 8 s on one H100.", "PBEsol single point of a clean slab, with the search for lower states, in our DFT code (48 atoms): 48 s on 16 vCPUs (AMD EPYC).", "PBEsol states of a free atom in our DFT code (1 atoms): 49 s on 8 vCPUs (AMD EPYC).", "rev-vdW-DF2 single point of a clean slab, with the search for lower states, in our DFT code (48 atoms): 58 s on 16 vCPUs (AMD EPYC).", "rev-vdW-DF2 states of a free atom in our DFT code (1 atoms): 131 s on 8 vCPUs (AMD EPYC).", "HSE06+D3(BJ) single point of a clean slab, with the search for lower states, in our DFT code (48 atoms): 37 s on one H200.", "HSE06+D3(BJ) states of a free atom in our DFT code (1 atoms): 73 s on 8 vCPUs (AMD EPYC).", "HSE06+D3(BJ) single point of a clean slab, for its band edges, in our DFT code (48 atoms): 8 s on one H200."]}